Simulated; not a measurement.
{"subject": "Segregation of Re to the Σ9 (114)[1-10] symmetric tilt boundary of W (bcc)", "series": ["Guests at the Σ9 (114)[1-10] symmetric tilt boundary of W (bcc), in which the guest changes", "Re at the grain boundaries of W (bcc), in which the boundary changes", "Re at the Σ9 (114)[1-10] symmetric tilt boundary of bcc metals, in which the host changes"], "method": "Plane-wave PAW r²SCAN, at a cutoff of 420 eV, with no spin–orbit coupling, zero-point energy or entropy. The periodic cell has 136 sites and one guest for every 0.85 nm² of the boundary, 9.0 Å from its images. Its size is fixed, and its second boundary, whose atoms are held, is 13.0 Å away. The learned potential PET-MAD proposed forms at the boundary from 25 starts. r²SCAN relaxed 7 of those forms, mostly the likeliest to be lowest. The perfect crystal, in a cell of 128 sites, was searched likewise. The starts had the guest both on sites and in holes, and an atom that it replaces goes to the perfect crystal. A guest beside a vacancy wasn't tried, and a large one may lie lower there. Relaxations ran to 0.015 eV/Å, looser than the program's default, on 4 k-points with a Gaussian smearing of 0.25 eV. Each energy is a single point on 24 k-points, at a smearing of 0.15 eV, with a search for lower electronic states, extrapolated to no smearing. In those the program solves a few k-points and interpolates to the rest, which isn't its default, and the search's trials take a coarser mesh. The other cells' meshes are about as dense. The other methods are such single points on r²SCAN's lowest structures, scaled to their own volume of W: PBEsol (330 eV, lengths × 0.9952) and RPBE (330 eV, lengths × 1.0091). Neighbours are an element's atoms up to 1.25 times as far as its nearest. A segregation energy is a form's energy less that of the guest's lowest form in the perfect crystal, so a negative one means that the boundary binds it. Whether the guest would dissolve or precipitate isn't tested.", "known_errors": "In our tests on 14 cases in metals, twice the area moved the lowest segregation energy by 0.04 eV on average (6% of the mean size, and at most 0.20 eV), and the change in the work of separation by 0.05 eV on average (5% of the mean size, and at most 0.39 eV). Harder searches on other potentials found a form over 0.05 eV lower, in the bulk or at the boundary, in none of 40 random cases, and on the faces in 1 of 40.", "lab_check": "This sort missed its lab check, of segregation energies in metals. Differences between guests' enthalpies in one metal were off by 0.43 eV, or 139% of their measured size. The median of three of our higher-energy boundaries stood for a polycrystal. Ours is the lowest site's energy at 0 K, while a measurement is made hot, and averages over many sites.", "clean_boundary": {"method": "r²SCAN", "crystal": "bcc", "sigma": 9, "disorientation_deg": 38.94, "energy_J_m2": 2.654, "excess_volume_A": 0.35, "work_of_separation_J_m2": 5.47, "roomiest_hole_radius_A": 2.22, "roomiest_hole_radius_in_the_bulk_A": 1.77, "repeat_in_coincidence_cells": 1, "found_by": "A search of 4,197 trials on interatomic potentials, ranked by the learned PET-MAD, varied the grains' slide, the boundary's number of atoms and its repeat, at the crystal's composition. r²SCAN relaxed the lowest candidates, and this is the lowest of those that ended soundly, or the simplest that ties with it."}, "in_the_perfect_crystal": [{"form": "in place of W", "r²SCAN": {"site_without_the_guest": {"neighbours": "14 W at a mean 2.92 Å", "Voronoi_volume_A3": 15.9}, "guest_to_neighbours_A": {"W": [2.74, 2.74, 2.74, 2.74, 2.74, 2.74, 2.74, 2.74, 3.16, 3.16, 3.16, 3.16, 3.16, 3.16]}, "guest_Voronoi_volume_A3": 15.8, "largest_move_of_the_host_A": 0.01, "guest_Bader_charge_e": -0.71}}], "at_the_boundary": [{"form": "in place of W, on the plane (the tightest site)", "such_places_per_nm2": 4.69, "r²SCAN": {"site_without_the_guest": {"neighbours": "11 W at a mean 2.80 Å", "Voronoi_volume_A3": 15.6}, "guest_to_neighbours_A": {"W": [2.57, 2.6, 2.64, 2.67, 2.68, 2.68, 2.68, 2.97, 2.99, 3.08, 3.08]}, "guest_Voronoi_volume_A3": 15.3, "largest_move_of_the_host_A": 0.04, "guest_Bader_charge_e": -0.93, "segregation_energy_eV": -0.77}}, {"form": "in place of W, 1.3 Å from the plane", "such_places_per_nm2": 4.69, "r²SCAN": {"site_without_the_guest": {"neighbours": "11 W at a mean 2.87 Å", "Voronoi_volume_A3": 16.9}, "guest_to_neighbours_A": {"W": [2.64, 2.65, 2.68, 2.68, 2.68, 2.68, 2.75, 3.09, 3.17, 3.19, 3.19]}, "guest_Voronoi_volume_A3": 16.6, "largest_move_of_the_host_A": 0.04, "guest_Bader_charge_e": -0.75, "segregation_energy_eV": -0.54}}, {"form": "in place of W, 1.4 Å from the plane", "such_places_per_nm2": 4.69, "r²SCAN": {"site_without_the_guest": {"neighbours": "13 W at a mean 2.91 Å", "Voronoi_volume_A3": 16.1}, "guest_to_neighbours_A": {"W": [2.65, 2.65, 2.68, 2.68, 2.69, 2.69, 2.74, 3.06, 3.08, 3.17, 3.17, 3.29, 3.29]}, "guest_Voronoi_volume_A3": 16.2, "largest_move_of_the_host_A": 0.45, "guest_Bader_charge_e": -0.72, "segregation_energy_eV": -0.46}}, {"form": "in place of W, 2.0 Å from the plane", "such_places_per_nm2": 4.69, "r²SCAN": {"site_without_the_guest": {"neighbours": "11 W at a mean 2.90 Å", "Voronoi_volume_A3": 17.3}, "guest_to_neighbours_A": {"W": [2.57, 2.65, 2.66, 2.69, 2.69, 2.79, 3.1, 3.1, 3.11, 3.2, 3.2]}, "guest_Voronoi_volume_A3": 17.1, "largest_move_of_the_host_A": 0.06, "guest_Bader_charge_e": -0.65, "segregation_energy_eV": -0.42}}, {"form": "in place of W, 2.1 Å from the plane", "such_places_per_nm2": 4.69, "r²SCAN": {"site_without_the_guest": {"neighbours": "13 W at a mean 2.92 Å", "Voronoi_volume_A3": 16.4}, "guest_to_neighbours_A": {"W": [2.61, 2.66, 2.7, 2.72, 2.72, 2.79, 2.91, 2.91, 3.12, 3.12, 3.13, 3.17, 3.18]}, "guest_Voronoi_volume_A3": 16.2, "largest_move_of_the_host_A": 0.04, "guest_Bader_charge_e": -0.72, "segregation_energy_eV": -0.28}}, {"form": "in place of W, 3.5 Å from the plane", "such_places_per_nm2": 4.69, "r²SCAN": {"site_without_the_guest": {"neighbours": "13 W at a mean 2.90 Å", "Voronoi_volume_A3": 16.1}, "guest_to_neighbours_A": {"W": [2.66, 2.71, 2.71, 2.72, 2.74, 2.75, 2.75, 2.76, 3.15, 3.15, 3.16, 3.18, 3.18]}, "guest_Voronoi_volume_A3": 15.9, "largest_move_of_the_host_A": 0.05, "guest_Bader_charge_e": -0.76, "segregation_energy_eV": -0.25}}, {"form": "in place of W, 0.3 Å from the plane (the roomiest site)", "such_places_per_nm2": 4.69, "r²SCAN": {"site_without_the_guest": {"neighbours": "12 W at a mean 3.07 Å", "Voronoi_volume_A3": 19.9}, "guest_to_neighbours_A": {"W": [2.65, 2.78, 2.78, 2.8, 2.82, 3.1, 3.1, 3.23, 3.23, 3.25, 3.26]}, "guest_Voronoi_volume_A3": 19.6, "largest_move_of_the_host_A": 0.05, "guest_Bader_charge_e": -0.37, "segregation_energy_eV": 0.06}}], "lowest_form": {"segregation_energy_eV": {"r²SCAN": -0.77, "PBEsol": -0.73, "RPBE": -0.73}, "agreement": "The methods agree on the sign. In r²SCAN, PBEsol and RPBE the boundary binds the guest. They span 0.04 eV, or 5% of the largest."}, "cohesion": {"method": "The cell is parted at the weakest cut that was found for the clean boundary (others may be as weak) by 13 Å of vacuum, with a dipole correction, and relaxed. The change in the work of separation is the guest's energy on the faces less that in its lowest form at the boundary (Rice and Wang's measure), so a positive one strengthens it and a negative one embrittles it. This is ideal brittle parting, with no plasticity, and it matters only as far as the guest gathers there. r²SCAN relaxed 3 of the potential's forms on the faces.", "lab_check": "This sort passed its lab check, of the sign of a guest's effect on cohesion in metals. Most of those measurements are loose, and the size of the change is unchecked.", "with_the_guest_in_its_lowest_form_on_or_just_under_either_face": {"form": "in place of W, in the outermost plane of a face", "r²SCAN": {"site_without_the_guest": {"neighbours": "5 W at a mean 2.68 Å"}, "guest_to_neighbours_A": {"W": [2.53, 2.56, 2.57, 2.58, 2.93]}, "largest_move_of_the_host_A": 0.03, "guest_Bader_charge_e": -0.77, "change_in_work_function_eV": 0.07, "segregation_energy_eV": -0.42}, "change_in_work_of_separation_eV_per_guest": {"r²SCAN": 0.34, "PBEsol": 0.33, "RPBE": 0.29}, "at_this_coverage": {"r²SCAN": {"J_m2": 0.06, "percent_of_the_clean_work": 1.2}}, "agreement": "The methods agree on the sign. In r²SCAN, PBEsol and RPBE it raises the work of separation of the boundary. They span 0.05 eV, or 15% of the largest."}, "with_the_guest_left_where_that_cut_finds_it": "the same form"}, "structure": {"about": "The lowest form at the boundary, relaxed in r²SCAN, in Å, from the guest outwards. The boundary is normal to z.", "cell": [[8.963, 0.0, 0.0], [0.0, 9.507, 0.0], [0.0, 0.0, 26.092]], "atoms": "Re 0.00 0.00 0.00; W 0.00 -1.56 -2.04; W 0.00 -1.63 2.03; W 0.00 2.63 0.26; W 2.23 0.60 -1.35; W -2.23 0.51 1.38; W -2.23 0.60 -1.35; W 2.23 0.52 1.38; W 0.00 1.14 -2.75; W 0.00 1.06 2.80; W -2.23 -2.10 0.29; W 2.23 -2.10 0.28; W 2.23 -1.00 -3.50; W -2.24 -1.00 -3.50; W -2.24 -1.08 3.54; W 2.24 -1.08 3.54; W -2.24 3.11 2.06; W 2.24 3.11 2.06; W 0.00 -4.15 -1.36; W 2.24 3.18 -2.08; W -2.24 3.18 -2.08; W 0.00 -4.23 1.39; W 4.48 -0.01 0.00; W 0.00 -0.46 -5.01; W 0.00 -0.55 5.03; W 2.24 -3.62 -2.75; W -2.24 -3.62 -2.75; W -2.24 1.58 4.30; W 2.24 1.58 4.30; W 0.00 3.67 3.54; W 2.24 1.66 -4.27; W -2.24 1.66 -4.27; W 0.00 3.75 -3.51; W -2.24 -3.70 2.80; W 2.24 -3.70 2.80; W 4.48 -1.57 -2.07; W -4.48 -1.64 2.05; W -4.48 2.65 0.31; W 2.24 4.73 0.00; W -2.24 4.73 0.00; W 0.00 -3.09 -4.28; W 0.00 -3.17 4.31; W 4.48 1.14 -2.75; W -4.48 1.05 2.81; W 0.00 2.17 -5.75; W 0.00 2.09 5.78; W 4.48 -4.16 -1.36; W -4.48 -4.24 1.39; W 2.24 -2.58 -5.75; W -2.24 -2.58 -5.75; W 4.48 -0.46 -5.02; W 2.24 -2.66 5.78; W -2.24 -2.66 5.78; W -4.48 -0.55 5.03; W -4.48 3.68 3.54; W 4.48 3.75 -3.51; W 2.24 0.06 -6.50; W -2.24 0.06 -6.50; W 2.24 -0.02 6.54; W -2.24 -0.02 6.54; W 4.48 -3.09 -4.28; W -2.24 4.21 5.03; W 2.24 4.21 5.03; W 2.24 4.30 -5.02; W -2.24 4.30 -5.02; W -4.48 -3.17 4.31; W 0.00 -2.05 -7.25; W 0.00 -2.13 7.29; W 4.48 2.17 -5.75; W 4.48 2.09 5.79; W 0.00 -4.69 -6.50; W 0.00 0.59 -8.00; W 0.00 0.50 8.02; W 2.24 2.71 -7.25; W -2.24 2.71 -7.25; W 2.24 2.63 7.29; W -2.24 2.63 7.29; W 0.00 4.74 6.54; W 4.48 -2.05 -7.25; W 4.48 -2.13 7.29; W 2.24 -1.53 -8.73; W -2.24 -1.53 -8.73; W 4.48 -4.69 -6.50; W 2.24 -1.62 8.76; W -2.24 -1.62 8.76; W 4.48 0.59 -8.00; W 4.48 0.50 8.02; W 4.48 4.74 6.54; W 2.24 -4.16 -8.00; W -2.24 -4.16 -8.00; W 0.00 3.14 8.76; W 0.00 3.22 -8.73; W 2.24 -4.25 8.02; W -2.24 -4.25 8.02; W 2.24 1.13 -9.49; W -2.24 1.13 -9.49; W 2.24 1.04 9.53; W -2.24 1.04 9.53; W 0.00 -3.63 -9.49; W 0.00 -3.71 9.53; W 0.00 -1.01 -10.24; W 4.48 3.14 8.76; W 4.48 3.22 -8.73; W 0.00 -1.09 10.29; W 0.00 1.62 10.97; W 4.48 -3.63 -9.50; W 0.00 1.69 -10.98; W 2.24 3.75 -10.24; W -2.24 3.75 -10.24; W 2.24 3.66 10.29; W -2.24 3.66 10.29; W 4.48 -3.71 9.53; W 4.48 -1.00 -10.24; W 4.48 -1.09 10.30; W 2.24 -3.07 -10.98; W -2.24 -3.07 -10.98; W 2.24 -3.13 10.97; W -2.24 -3.13 10.97; W 2.24 -0.47 -11.65; W -2.24 -0.47 -11.65; W 2.24 -0.55 11.68; W -2.24 -0.55 11.68; W 4.48 1.62 10.97; W 4.48 1.69 -10.98; W 0.00 4.20 11.68; W 0.00 4.29 -11.65; W 0.00 -2.60 -12.75; W 0.00 0.06 13.04; W 2.24 2.15 -12.75; W -2.24 2.15 -12.75; W 4.48 4.20 11.68; W 4.48 4.29 -11.65; W 4.48 -2.60 -12.75; W 4.48 0.06 13.04; W 2.24 -4.69 13.04; W -2.24 -4.69 13.04"}, "run_times": ["relaxations with the learned potential PET-MAD, which propose the guest's sites, 3 runs (128 to 136 atoms): 61 to 157 s each on 16 vCPUs (AMD EPYC).", "r²SCAN relaxation, 18 runs (128 to 136 atoms): 121 to 1,021 s each on 8 vCPUs (AMD EPYC, Intel Xeon).", "r²SCAN single point, with a search for lower electronic states, in the DFT code, 10 runs (128 to 136 atoms): 279 to 2,059 s each on 16 vCPUs (AMD EPYC, Intel Xeon).", "r²SCAN single point, with a search for lower electronic states, in the DFT code (128 atoms): 41 s on one H200.", "PBEsol stresses of the perfect crystal, for its lattice, in the DFT code (1 atoms): 4 s on 16 vCPUs (AMD EPYC).", "PBEsol single point, with a search for lower electronic states, in the DFT code, 4 runs (128 to 136 atoms): 81 to 417 s each on 16 vCPUs (AMD EPYC, Intel Xeon).", "RPBE stresses of the perfect crystal, for its lattice, in the DFT code (1 atoms): 5 s on 16 vCPUs (AMD EPYC).", "RPBE single point, with a search for lower electronic states, in the DFT code, 4 runs (128 to 136 atoms): 82 to 1,101 s each on 16 vCPUs (AMD EPYC, Intel Xeon).", "r²SCAN single point, with a search for lower electronic states, in the DFT code, 2 runs (136 atoms): 100 to 104 s each on one H100.", "PBEsol single point, with a search for lower electronic states, in the DFT code, 2 runs (136 atoms): 32 to 38 s each on one H100.", "RPBE single point, with a search for lower electronic states, in the DFT code, 2 runs (136 atoms): 26 to 27 s each on one H100."]}